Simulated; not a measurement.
{"formula": "K2LiLuSb2", "space_group": "Ibam", "property": "band gap", "method": {"name": "HSE06, without phonons or spin–orbit coupling, but for the values that name the coupling", "program": "dft", "known_error": "In our tests on 150 semiconductors to which it gave 1 to 4 eV, HSE06 missed the measured gap by 0.3 eV on average, and was up to about 1 eV too narrow in ionic ones."}, "notes": ["HSE06's band edges were sought on its k-mesh, at points where the ground state's bands lie at or near their edges, and where its own levels pointed to a narrower gap. So a place that symmetry doesn't fix is usually taken from those bands, and is only rough.", "The change that spin–orbit coupling makes to the gap is from HSE06 made self-consistent with it.", "Coordinates of k are in the reciprocal axes of the conventional cell."], "values": {"band_gap_eV": 1.67, "gap_type": "indirect", "valence_top_at": "near k = (0.48, 0, 0)", "conduction_bottom_at": "near k = (0.33, 1, 0)", "least_direct_gap_eV": 1.71, "least_direct_gap_at": "near k = (0.5, 0, 0)", "band_gap_with_spin_orbit_eV": 1.65, "least_direct_gap_with_spin_orbit_eV": 1.7}, "structure": {"cell": {"a": 7.036, "b": 15.982, "c": 7.116}, "sites": [["K", "8j", 0.2201, 0.1769, 0], ["Li", "4a", 0, 0, 0.25], ["Lu", "4b", 0.5, 0, 0.25], ["Sb", "8j", 0.2452, 0.4006, 0]], "relaxed_in": "r²SCAN+rVV10", "starting_structure": "a guess, made by putting other elements into another crystal's structure, and relaxing or resizing it with learned potentials"}, "ground_state": {"method": "r²SCAN+rVV10", "program": "dft", "energy_above_hull_meV_per_atom": 11, "band_gap_eV": 1.37, "band_gap_with_spin_orbit_eV": 1.36, "magnetic_order": "none"}, "notes_on_the_results": {"notes": ["At their nearest, the two edges' k-points lie 0.17 Å⁻¹ apart.", "The remaining notes are on the crystal's structure and ground state.", "The crystal lies 11 meV per atom above another structure of this formula, one from our own calculations in space group P-4m2."]}, "run_times": {"this_property": ["HSE06 single point with band energies, 2 runs (12 atoms, bands at 3 k-points): 16 s (16 k-points) and 55 s (48 k-points) on 16 vCPUs.", "HSE06+SOC single point with band energies (12 atoms, 16 k-points, bands at 3 k-points): 1.8 min on 32 vCPUs (Intel Xeon).", "Together these used 78 vCPU-minutes."]}}